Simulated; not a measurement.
{"property": "segregation of a dopant, solute or vacancy to a planar fault", "host": "InP", "host_structure": "zinc-blende", "fault": "intrinsic stacking fault on (1 1 1)", "guest": "Fe on a site of In, neutral", "series": ["Guests on sites of In at the intrinsic stacking fault on (1 1 1) in zinc-blende InP"], "definition": "A segregation energy is that of the cell with the guest at a site, less that with it at the reference, 13.3 Å from the fault's middle. A negative one means that the fault binds the guest. The record is for this charge alone, which needn't be the stable one.", "method": "r²SCAN in VASP 6.6.1, with plane waves and PAW, in a fixed periodic cell of 192 sites, in which the faults lie 27 Å apart and the guest 14.6 Å from its images. The learned potential PET-MAD, which knows no charge, relaxed 20 starts, with the guest or its neighbours pushed off each site. r²SCAN relaxed every atom, from each ideal site, shaken and without symmetry. It took the PAW files P, In and Fe, and our own optimiser moved the atoms. Any Bader charges are critic2's, on VASP's grid, and any moments are within the PAW spheres. The plane waves had a cutoff of 350 eV, with Gaussian smearing of 0.01 eV, and energies are taken to zero width. The k-mesh was 2×2×1, shifted off Γ. Each final structure was run with and without spin, unless it had closed shells and a gap of over 0.4 eV, and the lower state kept. HSE06 and PBEsol repeated the main sites as single points on r²SCAN's structures, at 350 and 350 eV. The structures were scaled by 0.998 for PBEsol, which brings the pure host to that functional's own volume. HSE06 began from r²SCAN's spin, at the one k-point (¼, ¼, ¼) and with a coarser grid for the orbitals, and its energies add r²SCAN's change from those to its own mesh and grid. There is no spin–orbit coupling, and no vibration or temperature. Neighbours are listed out to 3.14 Å, or to 1.22 times the nearest one's distance if that is more. The clean fault's and the perfect crystal's values are from smaller cells, with their own meshes and cutoffs.", "known_errors": "No segregation energy has been checked against a measurement. Wider or longer cells moved ten guests' energies by 0.003 eV (3%) on average, and at most by 0.019. A search with about three times the starts, and harder shakes, changed one of 32 cases drawn at random by over 0.01 eV: an interstitial H, by 0.08. None of those guests had a lone pair. Any checks and tests that are quoted were made in another program, our DFT code, on like cells. On 33 cases in semiconductors, the two programs' segregation energies differed on average by 0.005 eV (2%) in r²SCAN and 0.004 (2%) in HSE06, and at most by 0.04 of 1.5 eV.", "segregation_energy_on_the_site_nearest_the_fault's_middle_eV": {"r2SCAN": 0.003, "HSE06": -0.006, "PBEsol": 0.002}, "agreement": "Every method is within 0.01 of zero.", "lowest_site_near_the_fault": {"height_ang": -3.01, "segregation_energy_eV": {"r2SCAN": -0.003, "HSE06": -0.008, "PBEsol": -0.006}}, "sites": [{"height_ang": 0.43, "segregation_energy_eV": {"r2SCAN": 0.003, "HSE06": -0.006, "PBEsol": 0.002}, "r2SCAN": {"without_the_guest": {"stacking": "hexagonal", "neighbours_ang": "3 P at 2.576, 1 P at 2.581"}, "neighbours_ang": "2 P at 2.376, 2 P at 2.381", "move_off_the_site_ang": 0.01, "bader_charge_e": 0.9, "moment_muB": 3.6, "gap_on_a_mesh_that_misses_the_band_edges_eV": 0.9}}, {"height_ang": -3.01, "segregation_energy_eV": {"r2SCAN": -0.003, "HSE06": -0.008, "PBEsol": -0.006}, "r2SCAN": {"without_the_guest": {"stacking": "hexagonal", "neighbours_ang": "3 P at 2.576, 1 P at 2.581"}, "neighbours_ang": "4 P at 2.378", "move_off_the_site_ang": 0.01, "bader_charge_e": 0.9, "moment_muB": 3.6, "gap_on_a_mesh_that_misses_the_band_edges_eV": 0.9}}, {"height_ang": 3.87, "segregation_energy_eV": {"r2SCAN": 0.007}, "r2SCAN": {"without_the_guest": {"stacking": "cubic", "neighbours_ang": "4 P at 2.574"}, "neighbours_ang": "3 P at 2.375, 1 P at 2.379", "move_off_the_site_ang": 0.01, "bader_charge_e": 0.9, "moment_muB": 3.6, "gap_on_a_mesh_that_misses_the_band_edges_eV": 0.89}}, {"height_ang": 10.73, "segregation_energy_eV": {"r2SCAN": 0.001}, "r2SCAN": {"without_the_guest": {"stacking": "cubic", "neighbours_ang": "4 P at 2.575"}, "neighbours_ang": "1 P at 2.368, 3 P at 2.376", "move_off_the_site_ang": 0.01, "bader_charge_e": 0.9, "moment_muB": 3.6, "gap_on_a_mesh_that_misses_the_band_edges_eV": 0.9}}, {"height_ang": -13.32, "role": "the reference", "stands_at_eV": 0.0, "r2SCAN": {"without_the_guest": {"stacking": "cubic", "neighbours_ang": "4 P at 2.575"}, "neighbours_ang": "4 P at 2.375", "move_off_the_site_ang": 0.01, "bader_charge_e": 0.9, "moment_muB": 3.6, "gap_on_a_mesh_that_misses_the_band_edges_eV": 0.91}}], "change_in_the_fault's_energy_for_each_percent_of_those_sites_mJ_per_m2": {"about": "It's an estimate for dilute guests spread at random, with no segregation. One part sums the energies on the 3 atomic planes of In nearest the fault, and is uncertain by about 0.2, from the reference alone. The other is from the fault's own stress, as each per cent changes the lattice by −0.095%, taken as alike along all axes.", "r2SCAN": -0.3, "its_parts": {"from_the_sites": 0.1, "from_the_lattice": -0.3}}, "relaxation_volume_at_the_reference_from_the_cell's_pressure_r2SCAN_ang3": -15.0, "clean_fault_r2SCAN": {"energy_mJ_per_m2": 17.8, "expansion_along_the_normal_ang": 0.016, "volume_for_each_site_ang3": 26.3}, "perfect_crystal_r2SCAN": {"space_group": "F-43m (216)", "unstrained_cell_to_which_the_indices_refer": {"a_ang": 5.946, "b_ang": 5.946, "c_ang": 5.946, "alpha": 90.0, "beta": 90.0, "gamma": 90.0}, "bulk_modulus_at_fixed_shape_and_sites_GPa": 70, "unstrained_gap_on_its_own_denser_mesh_eV": 0.94}, "structures_r2SCAN": {"about": "The atoms are those nearest the guest, in Å from it, with z along the fault's normal.", "cell_ang": [[12.614, -7.283, 0.0], [0.0, 14.566, 0.0], [0.0, 0.0, 27.482]], "at_a_height_of_0.43_ang": ["Fe 0.000 0.000 0.000", "P -0.012 -0.004 2.374", "P 1.935 -1.127 -0.800", "P -0.012 2.241 -0.799", "P -1.947 -1.121 -0.795", "In 4.142 -0.005 -0.008", "In 2.063 3.593 -0.008", "In 2.057 -1.198 3.393", "In -0.013 2.386 3.393", "In 2.065 -3.600 -0.009", "In 2.066 -1.204 -3.395", "In -0.013 2.396 -3.394", "In -2.088 3.593 -0.009", "In -2.082 -1.198 3.392", "In -2.089 -3.596 -0.009", "In -2.089 -1.203 -3.391", "In -4.162 -0.006 -0.009", "P -0.013 -0.004 -4.320"], "at_the_reference": ["Fe 0.000 0.000 0.000", "P -1.941 1.120 -0.783", "P 0.004 -0.002 2.375", "P 1.946 1.118 -0.781", "P 0.004 -2.244 -0.781", "In -2.074 1.197 -3.374", "In 2.083 1.197 -3.372", "In 0.005 -2.402 -3.372", "In -2.064 -1.197 3.393", "In 0.005 2.386 3.393", "In -4.149 0.001 0.003", "In -2.076 3.593 0.003", "In 2.085 3.591 0.003", "In -2.068 -3.601 0.003", "In 2.073 -1.197 3.393", "In 4.157 0.002 0.003", "In 2.077 -3.601 0.003"]}, "run_times": ["r²SCAN relaxation of the perfect crystal, in VASP (2 atoms): 128 s on 16 vCPUs (AMD EPYC).", "r²SCAN relaxation of a fault, with single points of it and of the perfect crystal, in VASP (16 atoms): 157 s on 32 vCPUs (AMD EPYC).", "a search of a guest's sites and forms on the learned potential PET-MAD (192 atoms): 148 s on 16 vCPUs (AMD EPYC).", "r²SCAN runs of the wide cell without a guest, in VASP, 2 runs (192 atoms): 607 to 2,124 s each on 32 vCPUs (AMD EPYC).", "r²SCAN relaxation and single point of a guest at one site, in VASP, 5 runs (192 atoms): 6,189 to 9,123 s each on 32 vCPUs (AMD EPYC).", "HSE06 single points on r²SCAN's structures, in VASP, 3 runs (192 atoms): 6,314 to 9,527 s each on 32 vCPUs (AMD EPYC).", "PBEsol search for the perfect crystal's volume, in VASP (2 atoms): 20 s on 16 vCPUs (AMD EPYC).", "PBEsol single points on r²SCAN's structures, in VASP, 3 runs (192 atoms): 1,403 to 1,681 s each on 32 vCPUs (AMD EPYC)."]}